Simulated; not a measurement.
{"series": "Single impacts of Ar at 50 eV on a rearranged form of bare β-Si₃N₄(0001), at 75° from the normal", "what_changes": "the aim, and with it the azimuth", "about": "These values are gathered from the members' own records, and the series may have further members that aren't given here. A pair of members is compared in the methods that have both. The methods disagree on it if two put it in opposite orders, each by more than any stated margin, and it's otherwise too close to tell if one is within that margin. Signs are counted likewise. A percentage is null where the mean size is within the margin. Agreement between methods doesn't show that they're right.", "quantities": [{"quantity": "the share of its energy that the projectile takes away, in %", "methods_and_checks": ["Each value is from one trajectory of a neutral atom into a slab at rest, by Born–Oppenheimer dynamics in VASP in the functional that is named. It hasn't been checked against measurements. The periodic cells are small, which can change what leaves and the damage. Such cells were tested against much larger ones with Ar, on a learned potential. Where either cell lost an atom off its top, both lost as many in about 70%. The counts of broken bonds differed by 28% of their mean. Bonds are judged by distance."], "members": [{"member": "point 1 of an evenly scattered sequence", "note": "In r²SCAN: The Ar is reflected, and keeps 40.59 eV (81.2% of its energy). Nothing else leaves within 188 fs. No bond is left broken or new.", "r²SCAN": 81.2}, {"member": "point 2 of an evenly scattered sequence", "note": "In r²SCAN: The Ar is reflected, and keeps 37.64 eV (75.3% of its energy). Nothing else leaves within 203 fs. No bond is left broken or new.", "r²SCAN": 75.3}]}, {"quantity": "the projectile's greatest depth beneath the host's highest atom, in Å", "methods_and_checks": ["Each value is from one trajectory of a neutral atom into a slab at rest, by Born–Oppenheimer dynamics in VASP in the functional that is named. It hasn't been checked against measurements."], "members": [{"member": "point 1 of an evenly scattered sequence", "r²SCAN": -0.9}, {"member": "point 2 of an evenly scattered sequence", "r²SCAN": -1.32}]}, {"quantity": "the greatest kinetic energy of any of the slab's atoms, in eV", "methods_and_checks": ["Each value is from one trajectory of a neutral atom into a slab at rest, by Born–Oppenheimer dynamics in VASP in the functional that is named. It hasn't been checked against measurements."], "members": [{"member": "point 1 of an evenly scattered sequence", "r²SCAN": 2.62}, {"member": "point 2 of an evenly scattered sequence", "r²SCAN": 5.89}]}, {"quantity": "the potential energy at the step with the greatest force on the projectile, in eV", "methods_and_checks": ["Single points in VASP on structures from one r²SCAN trajectory for each member, counted from the slab at rest and the projectile far away. All the methods share those structures, and what an impact leaves is partly chance, so their agreement doesn't make a jump between members a trend. No such energy has been checked against a measurement."], "members": [{"member": "point 1 of an evenly scattered sequence", "r²SCAN": 5.07, "r²SCAN+rVV10": 4.93, "PBEsol": 4.68, "RPBE": 5.39}, {"member": "point 2 of an evenly scattered sequence", "r²SCAN": 8.75, "r²SCAN+rVV10": 8.63, "PBEsol": 8.06, "RPBE": 8.93, "HSE06": 8.75}], "agreement": {"margin": 0.2, "all methods": {"on_each_member's_sign": {"agree": 2, "disagree": 0}, "on_each_pair's_order": {"agree": 1, "disagree": 0}}, "r²SCAN+rVV10 against r²SCAN": {"on_each_member's_sign": {"agree": 2, "disagree": 0}, "on_each_pair's_order": {"agree": 1, "disagree": 0}, "mean_difference": -0.13, "mean_absolute_difference_as_percent_of_the_mean_size": 1.9, "mean_absolute_difference_in_changes_between_members_as_percent_of_their_mean_size": 0.5}, "PBEsol against r²SCAN": {"on_each_member's_sign": {"agree": 2, "disagree": 0}, "on_each_pair's_order": {"agree": 1, "disagree": 0}, "mean_difference": -0.54, "mean_absolute_difference_as_percent_of_the_mean_size": 7.8, "mean_absolute_difference_in_changes_between_members_as_percent_of_their_mean_size": 8.2}, "RPBE against r²SCAN": {"on_each_member's_sign": {"agree": 2, "disagree": 0}, "on_each_pair's_order": {"agree": 1, "disagree": 0}, "mean_difference": 0.25, "mean_absolute_difference_as_percent_of_the_mean_size": 3.6, "mean_absolute_difference_in_changes_between_members_as_percent_of_their_mean_size": 3.8}}}]}